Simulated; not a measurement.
{"formula": "RaPb3O4", "space_group": "P-62c", "property": "effective masses", "method": {"name": "r²SCAN without spin–orbit coupling or phonons, as the bare bands' conductivity masses, averaged over each edge's carriers at 300 K", "program": "The DFT code and BoltzTraP2 26.3.1", "known_error": "In our tests against HSE06 with spin–orbit coupling, r²SCAN's mean masses were 8% off for the electrons of 12 semiconductors and 13% off for the holes of nine, which were mostly too light."}, "notes": ["A carrier's mass is the harmonic mean over directions.", "The distance to the next band is the least at one k-point, among the states within 0.1 eV of the edge.", "Spin–orbit coupling on its heavy atoms can change the masses markedly.", "The remaining notes are on the crystal's structure and ground state.", "Nearly all the compounds of Ra from which the hull is built are copies of like elements' compounds, so a missing competing phase is likelier than usual.", "The gap in r²SCAN is typically 20 to 30% too narrow, by our tests."], "structure": {"cell": {"a": 8.006, "c": 6.303}, "sites": [["Ra", "2c", "1/3", "2/3", 0.25], ["Pb", "6h", 0.3481, 0.1647, 0.25], ["O", "2d", "2/3", "1/3", 0.25], ["O", "6g", 0.3916, 0, 0]], "relaxed_in": "r²SCAN", "starting_structure": "a guess, made by putting other elements into another crystal's structure, with its cell estimated from like compounds, by learned potentials and a fit to DFT's volumes"}, "values": {"electron_mass_mₑ": 0.38, "electron_masses_by_direction_mₑ": {"in the ab plane": 0.3, "along c": 0.75}, "electron_density_of_states_mass_mₑ": 0.39, "effective_density_of_conduction_states_at_300_K_per_cm3": 6.2e+18, "conduction_bottom_at": "Γ", "distance_to_the_next_conduction_band_eV": 0.39, "hole_mass_mₑ": 1.3, "hole_masses_by_direction_mₑ": {"in the ab plane": 1.1, "along c": 2.2}, "hole_density_of_states_mass_mₑ": 2.1, "effective_density_of_valence_states_at_300_K_per_cm3": 7.5e+19, "valence_top_at": "Γ", "distance_to_the_next_valence_band_eV": 0.0}, "ground_state": {"method": "r²SCAN", "program": "dft", "energy_above_hull_meV_per_atom": 0, "magnetic_order": "none"}, "notes_on_the_results": {"notes": ["Two bands meet at the valence top, to within 5 meV."]}, "run_times": {"this_property": ["r²SCAN single point with band energies, 3 runs (16 atoms, 36 k-points): from 37 s (bands at 6 k-points) to 69 s (bands at 33 k-points) on 4 vCPUs (Intel Xeon), summing to 2.9 min.", "r²SCAN single point with band energies, 3 runs (16 atoms, 36 k-points): from 36 s (bands at 63 k-points) to 1.9 min (bands at 320 k-points) on 16 vCPUs, summing to 3.4 min.", "BoltzTraP2, band interpolation and Boltzmann transport (16 atoms, 6 bands, 102 irreducible k-points): 7 s on 4 vCPUs (Intel Xeon).", "Together these used 66 vCPU-minutes."]}}